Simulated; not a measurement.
{"series": "Adsorption of NHx on fluorinated α-Al₂O₃(0001), with 5.1 terminal F and 5.1 bridging F per nm²", "what_changes": "the number of H", "about": "These values are gathered from the members' own records, and the series may have further members that aren't given here. A pair of members is compared in the methods that have both. The methods disagree on it if two put it in opposite orders, each by more than any stated margin, and it's otherwise too close to tell if one is within that margin. Signs are counted likewise. A percentage is null where the mean size is within the margin. Agreement between methods doesn't show that they're right.", "quantities": [{"quantity": "adsorption energy, in eV", "methods_and_checks": ["Plane-wave PAW DFT, with one adsorbate in a periodic slab's cell. A learned potential proposed the poses, r²SCAN+rVV10 relaxed the best, and the other functionals took its lowest structure, which they relaxed again on metals and left as it was elsewhere, so another form may be lower in them. Each value is for the lowest structure found in which the adsorbate stays whole, counted from the clean slab and the free adsorbate, and is negative for binding. A member that reacted in every start, or in effect in its lowest structure, is missing. Reactions weren't searched for and no barrier was calculated, so a member with no remark on a lower product may be only metastable too. Members can also differ in their cell, as each one's coverage shows, and unlike surfaces in their slab's thickness and in how fully they're ended."], "members": [{"member": "N", "note": "0.7 per nm²; N bonded to the surface's Al at 1.89 Å, with 1 Al–O bond of the slab opened, reaching below the outermost atoms; its class is unchecked against measurements", "r²SCAN+rVV10": -0.15, "rev-vdW-DF2": -0.49, "RPBE-D3": -0.38, "HSE06-D3": -0.17, "ωB97M-V": -0.1}, {"member": "NH2", "note": "0.7 per nm²; N bonded to the surface's Al at 1.97 Å; its class is unchecked against measurements", "r²SCAN+rVV10": -1.5, "rev-vdW-DF2": -1.39, "RPBE-D3": -1.25, "HSE06-D3": -1.38, "ωB97M-V": -1.41}, {"member": "NH3", "note": "0.7 per nm²; N bonded to the surface's Al at 1.99 Å, hydrogen-bonded, with 1 Al–F bond of the slab opened; its class is unchecked against measurements", "r²SCAN+rVV10": -1.71, "rev-vdW-DF2": -1.55, "RPBE-D3": -1.44, "HSE06-D3": -1.65, "ωB97M-V": -1.66}], "agreement": {"margin": 0.05, "all methods": {"on_each_member's_sign": {"agree": 3, "disagree": 0}, "on_each_pair's_order": {"agree": 3, "disagree": 0}}, "rev-vdW-DF2 against r²SCAN+rVV10": {"on_each_member's_sign": {"agree": 3, "disagree": 0}, "on_each_pair's_order": {"agree": 3, "disagree": 0}, "mean_difference": -0.0233, "mean_absolute_difference_as_percent_of_the_mean_size": 18.2, "mean_absolute_difference_in_changes_between_members_as_percent_of_their_mean_size": 32.1}, "RPBE-D3 against r²SCAN+rVV10": {"on_each_member's_sign": {"agree": 3, "disagree": 0}, "on_each_pair's_order": {"agree": 3, "disagree": 0}, "mean_difference": 0.0967, "mean_absolute_difference_as_percent_of_the_mean_size": 22.3, "mean_absolute_difference_in_changes_between_members_as_percent_of_their_mean_size": 32.1}, "HSE06-D3 against r²SCAN+rVV10": {"on_each_member's_sign": {"agree": 3, "disagree": 0}, "on_each_pair's_order": {"agree": 3, "disagree": 0}, "mean_difference": 0.0533, "mean_absolute_difference_as_percent_of_the_mean_size": 6.0, "mean_absolute_difference_in_changes_between_members_as_percent_of_their_mean_size": 9.0}, "ωB97M-V against r²SCAN+rVV10": {"on_each_member's_sign": {"agree": 3, "disagree": 0}, "on_each_pair's_order": {"agree": 3, "disagree": 0}, "mean_difference": 0.0633, "mean_absolute_difference_as_percent_of_the_mean_size": 5.7, "mean_absolute_difference_in_changes_between_members_as_percent_of_their_mean_size": 2.6}}}]}